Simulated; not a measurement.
{"material": "P-3m1 GeSb₄Te₇(0001) on P2₁/c TaON(100)", "family": "junctions of semiconductors and insulators", "design": {"substrate": "TaON", "film": "GeSb4Te7", "fit": 1}, "method": "Our DFT code. r²SCAN+rVV10 with PAW at 480 eV and a dipole correction, on two stoichiometric slabs that meet at one interface, in vacuum. A metal's slab is about 12 Å thick, and another's about 18 to 22 Å, or less in the densest crystals. The learned potential PET-MAD, with D3, thins the strained film, relaxes each slab's far face, and searches the placings of a few stored endings. It moves a magnetic metal, and some other magnets, only as a whole, and those thin as a usual metal does. For up to three pairs of endings, DFT then relaxes up to 6 Å on each side of the interface, with the rest of the film rigid, and the same atoms of each slab alone. The values are those of the pair with the highest work of separation less the cost of its two cuts, which is the potential's less what the bare slabs gain in DFT. Band edges are the unstrained bulk crystals' in HSE06, plus spin–orbit shifts from r²SCAN in VASP where an element is as heavy as Cu (in a magnet, only with Se, Br, Te or I). They are lined up by the atoms' potentials in each slab's middle, and followed to the interface along any field there. Where a metal's carriers enter r²SCAN's own bands, they are read just behind the relaxed atoms. The crystals were relaxed once beforehand in VASP's r²SCAN+rVV10, and PET-MAD ranked their faces.", "check_against_measurements": {"summary": "The valence offsets were compared with published measurements on 103 pairs, whatever face was measured, and the conduction offsets on 40, many of them derived from measured gaps. They were 0.91 and 0.93 eV off (root mean square). Half of the valence offsets were within 0.38 eV, but 19 missed by over 1 eV, and the worst by 3.9 eV. Sorted afterwards, those with a face that is said to be made neutral by a partly filled plane, or with a warning of a field, did no better than predicting no change, and those with a gap of over 6 eV were about 1.2 eV off. The work and the dipole are unchecked. About a fifth of the library was added after this comparison: most of its magnets, ordered alloys and semimetals, every crystal of over 24 atoms, and those with Pr, Nd or a noble gas.", "properties": {"valence offset": {"bar": "missed, with a mean error in a change of 0.92 eV, against a bar of 0.35 and 1.76 for predicting no change", "least_change_taken_as_resolved": "0.95 eV"}, "conduction offset": {"bar": "missed, with a mean error in a change of 0.70 eV, against a bar of 0.35 and 1.42 for predicting no change", "least_change_taken_as_resolved": "0.95 eV"}}}, "no_result": "The band edges of bulk GeSb₄Te₇ couldn't be calculated, so no DFT was run on the interface. The electrons did not reach self-consistency.", "run_times": ["structure search with the learned potential PET-MAD and D3 (204 atoms): 421 s on 16 vCPUs (AMD EPYC).", "r²SCAN+rVV10 potentials and edges of a bulk crystal in our DFT code, 2 runs (12 atoms): 6 to 17 s each on 16 vCPUs (AMD EPYC).", "HSE06 band edges of a bulk crystal in our DFT code, 2 runs (12 atoms): 8 to 36 s each on 16 vCPUs (AMD EPYC)."]}